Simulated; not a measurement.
{"formula": "AcTl2O", "space_group": "P4/nmm", "property": "Bader charges", "method": {"name": "r²SCAN+rVV10, with Bader's analysis of the density", "program": "our DFT code", "known_error": "In our tests on over 100 crystals, our DFT code's and VASP's mean charges of an element differed by 0.01 e in the median, and by about 0.3 e at most, in perchlorates, where our DFT code's match a calculation with all the electrons."}, "notes": ["Sites are numbered by element in the order of the structure's list, and are given only where an element's atoms differ by 0.05 e or more.", "A Bader charge is not an oxidation state: in a salt it's usually smaller, and in an alloy it also counts how the atoms share the space.", "Our own script averages the atoms' charges, and gives any maximum of the density on a bond between two like atoms of a non-metal or metalloid to those atoms.", "Electrons between the atoms, as in an electride, count as an atom's unless the density has a maximum there.", "The values leave out spin–orbit coupling."], "structure": {"origin_choice": 2, "cell": {"a": 4.219, "c": 11.628}, "sites": [["Ac", "2c", 0.25, 0.25, 0.109], ["Tl", "2c", 0.25, 0.25, 0.4275], ["Tl", "2c", 0.25, 0.25, 0.6954], ["O", "2a", 0.75, 0.25, 0]], "relaxed_in": "r²SCAN+rVV10", "starting_structure": "a guess, made by putting other elements into another crystal's structure, and relaxing or resizing it with learned potentials"}, "values": {"mean_charges_e": {"Ac": 2.06, "Tl": -0.3, "O": -1.46}, "charges_of_unlike_sites_e": {"Tl1": -0.15, "Tl2": -0.45}, "mean_basin_volumes_Å3": {"Ac": 24.6, "Tl": 32.1, "O": 14.8}}, "ground_state": {"method": "r²SCAN+rVV10", "program": "our DFT code", "energy_above_hull_meV_per_atom": 0, "magnetic_order": "none"}, "run_times": {"this_property": ["Our DFT code, r²SCAN+rVV10 single point with Bader charges (8 atoms, 432 k-points): 45 s on 4 vCPUs (Intel Xeon)."]}}